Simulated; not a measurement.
{"formula": "RbBa3TaO6", "space_group": "R-3c", "property": "orbital make-up of the electronic states", "method": {"name": "r²SCAN, with Löwdin's projections of the states", "program": "our DFT code", "known_error": "In our tests on 61 crystals, our DFT code and VASP agreed within 0.05 eV on a centre and 1 point on a share nine times in ten, but another choice of orbitals often changes a share by 10 to 60% of itself, and typically moves a centre by 0.1 eV, or by 0.3 for an early metal's d and 0.7 for a metal's p."}, "notes": ["Our DFT code projects the states on free atoms' orbitals, made orthogonal by Löwdin's method, and our own script averages over energy, so counts and shares are approximate.", "A shell's centre is the mean energy of the middle 80% of its filled states, over all its element's atoms, and its marks are the means around their 10% and 90% points. Its count includes its share of the bonds, so a formally empty shell has one too.", "What a shell has below the lowest energy that is counted, as in the 2s bands of N, O and F, is left out, so its count can be short.", "Energies are from the valence-band top, and states are counted down to −12 eV, or −17 for Rb 4p and Ba 5p. A shell may have gaps between its marks, so its centre is a mean and needn't be a level. Weight in a distant band can pull a mark far out, and the centre too.", "The shares of the highest filled and the lowest empty state are means over any states that are degenerate with them. Those within 0.3 eV can differ, since a flatter band nearby can outweigh that state.", "The rest of the states lies in shells that aren't named, such as most elements' outer s, or in no orbital, as between the atoms. Most metals' empty p shells aren't projected on, so their neighbours' counts and shares take in part of that weight.", "The empty d shell of Ba is projected on for the shares, and not for the counts.", "The d shell of Ba is wide enough to take in part of the neighbours' states, so its weight in the filled states can be too high.", "These states are calculated without spin–orbit coupling, which would split Ba 5p, Rb 4p and Ta 5d.", "The remaining notes are on the crystal's structure and ground state.", "In a wide-gap oxide of Ti, V, Nb, Ta, Mo or W, the gap in r²SCAN is typically 0 to 15% below the measured edge of absorption, by our tests."], "values": {"filled_shells": {"Rb 4p": {"electrons_per_atom": 5.9, "centre_eV": -9.49, "lower_mark_eV": -9.9, "upper_mark_eV": -9.0}, "Ba 5p": {"electrons_per_atom": 5.9, "centre_eV": -10.8, "lower_mark_eV": -11.2, "upper_mark_eV": -10.0}, "Ta 5d": {"electrons_per_atom": 2.4, "centre_eV": -2.67, "lower_mark_eV": -4.1, "upper_mark_eV": -2.0}, "O 2p": {"electrons_per_atom": 5.2, "centre_eV": -1.29, "lower_mark_eV": -2.9, "upper_mark_eV": -0.2}}, "shares_within_0.3_eV_of_the_valence_band_top_percent": {"O 2p": 93, "Ba 5d": 3, "the rest": 4}, "shares_within_0.3_eV_of_the_conduction_band_bottom_percent": {"Ba 5d": 57, "Ta 5d": 20, "O 2p": 8, "the rest": 15}, "shares_of_the_highest_filled_state_percent": {"O 2p": 95, "Ba 5d": 1, "the rest": 4}, "shares_of_the_lowest_empty_state_percent": {"Ba 5d": 60, "Ta 5d": 21, "O 2p": 7, "the rest": 12}}, "structure": {"cell": {"a": 10.158, "c": 13.215}, "sites": [["Rb", "6a", 0, 0, 0.25], ["Ba", "18e", 0.3576, 0, 0.25], ["Ta", "6b", 0, 0, 0], ["O", "36f", 0.0218, 0.174, 0.4137]], "relaxed_in": "r²SCAN", "starting_structure": "a guess, made by putting other elements into another crystal's structure, and relaxing or resizing it with learned potentials"}, "ground_state": {"method": "r²SCAN", "program": "our DFT code", "energy_above_hull_meV_per_atom": 0, "magnetic_order": "none"}, "notes_on_the_results": {"notes": ["The highest energy at which Rb 4p holds most of the states is −9.25 eV, and the next band begins 6.05 eV above that. The highest energy at which Ba 5p holds most of the states is −10.40 eV, and the next band begins 0.75 eV above that."]}, "run_times": {"this_property": ["Our DFT code, r²SCAN single point with density of states, 2 runs (22 atoms, 4×4×4 k-mesh, 8×8×8 k-mesh for the density of states): 23 to 52 s each on 16 vCPUs.", "Of these, the runs added for the analysis of the shells (methods run: r²SCAN) used 6.1 vCPU-minutes.", "Of these, the runs added for the analysis of the band edges (methods run: r²SCAN) used 14 vCPU-minutes.", "A calculation may also rest on runs that weren't added for it."]}}